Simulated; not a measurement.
{"series": "Single impacts of Ar on Si(100)-(2×1), with one Cl on each dimer atom, along the normal, aimed at a point 0.1 Å from the middle of the widest gap between the top atoms", "what_changes": "the impact's energy", "about": "These values are gathered from the members' own records, and the series may have further members that aren't given here. A pair of members is compared in the methods that have both. The methods disagree on it if two put it in opposite orders, each by more than any stated margin, and it's otherwise too close to tell if one is within that margin. Signs are counted likewise. A percentage is null where the mean size is within the margin. Agreement between methods doesn't show that they're right.", "quantities": [{"quantity": "the share of its energy that the projectile takes away, in %", "methods_and_checks": ["Each value is from one trajectory of a neutral atom into a slab at rest, by Born–Oppenheimer dynamics in VASP in the functional that is named. It hasn't been checked against measurements. The periodic cells are small, which can change what leaves and the damage. Such cells were tested against much larger ones with Ar, on a learned potential. Where either cell lost an atom off its top, both lost as many in about 70%. The counts of broken bonds differed by 28% of their mean. Bonds are judged by distance."], "members": [{"member": "15 eV", "note": "In r²SCAN: The Ar is reflected, and keeps 1.31 eV (8.7% of its energy). Nothing else leaves within 602 fs. Its own record lists a doubt.", "r²SCAN": 8.7}, {"member": "25 eV", "note": "In r²SCAN: The Ar hasn't left by the end, when it's 3.1 Å beneath the host's top, with 0.0 eV of kinetic energy. Nothing leaves within 568 fs. The impact reaches the slab's back, so the slab wasn't relaxed. Its own record lists a doubt.", "r²SCAN": 0.0}, {"member": "35 eV", "note": "In r²SCAN: The Ar hasn't left by the end, when it's 3.2 Å beneath the host's top, with 0.0 eV of kinetic energy. Knocked out through the back: Si. The impact reaches the slab's back, so the slab wasn't relaxed. Its own record lists a doubt.", "r²SCAN": 0.0}, {"member": "50 eV", "note": "In r²SCAN: The Ar hasn't left by the end, when it's 3.2 Å beneath the host's top, with 0.1 eV of kinetic energy. Knocked out through the back: Si. The impact reaches the slab's back, so the slab wasn't relaxed. Its own record lists a doubt.", "r²SCAN": 0.0}, {"member": "75 eV", "note": "In r²SCAN: The Ar hasn't left by the end, when it's 3.2 Å beneath the host's top, with 0.0 eV of kinetic energy. Knocked out through the back: Si. The impact reaches the slab's back, so the slab wasn't relaxed. Its own record lists a doubt.", "r²SCAN": 0.0}]}, {"quantity": "the projectile's greatest depth beneath the host's highest atom, in Å", "methods_and_checks": ["Each value is from one trajectory of a neutral atom into a slab at rest, by Born–Oppenheimer dynamics in VASP in the functional that is named. It hasn't been checked against measurements."], "members": [{"member": "15 eV", "note": "Its own record lists a doubt.", "r²SCAN": 1.16}, {"member": "25 eV", "note": "Its own record lists a doubt.", "r²SCAN": 4.14}, {"member": "35 eV", "note": "Its own record lists a doubt.", "r²SCAN": 4.1}, {"member": "50 eV", "note": "Its own record lists a doubt.", "r²SCAN": 3.83}, {"member": "75 eV", "note": "Its own record lists a doubt.", "r²SCAN": 3.92}]}, {"quantity": "the greatest kinetic energy of any of the slab's atoms, in eV", "methods_and_checks": ["Each value is from one trajectory of a neutral atom into a slab at rest, by Born–Oppenheimer dynamics in VASP in the functional that is named. It hasn't been checked against measurements."], "members": [{"member": "15 eV", "note": "Its own record lists a doubt.", "r²SCAN": 2.77}, {"member": "25 eV", "note": "Its own record lists a doubt.", "r²SCAN": 11.78}, {"member": "35 eV", "note": "Its own record lists a doubt.", "r²SCAN": 21.79}, {"member": "50 eV", "note": "Its own record lists a doubt.", "r²SCAN": 36.63}, {"member": "75 eV", "note": "Its own record lists a doubt.", "r²SCAN": 60.95}]}, {"quantity": "the potential energy at the step with the greatest force on the projectile, in eV", "methods_and_checks": ["Single points in VASP on structures from one r²SCAN trajectory for each member, counted from the slab at rest and the projectile far away. All the methods share those structures, and what an impact leaves is partly chance, so their agreement doesn't make a jump between members a trend. No such energy has been checked against a measurement."], "members": [{"member": "15 eV", "note": "Its own record lists a doubt.", "r²SCAN": 9.37, "r²SCAN+rVV10": 9.17, "PBEsol": 8.53, "RPBE": 9.86, "HSE06": 9.46}, {"member": "25 eV", "note": "Its own record lists a doubt.", "r²SCAN": 13.81, "r²SCAN+rVV10": 13.62, "PBEsol": 12.91, "RPBE": 14.35}, {"member": "35 eV", "note": "Its own record lists a doubt.", "r²SCAN": 18.23, "r²SCAN+rVV10": 18.04, "PBEsol": 17.28, "RPBE": 18.8}, {"member": "50 eV", "note": "Its own record lists a doubt.", "r²SCAN": 24.64, "r²SCAN+rVV10": 24.45, "PBEsol": 23.61, "RPBE": 25.22}, {"member": "75 eV", "note": "Its own record lists a doubt.", "r²SCAN": 34.83, "r²SCAN+rVV10": 34.64, "PBEsol": 33.65, "RPBE": 35.39}], "agreement": {"margin": 0.2, "all methods": {"on_each_member's_sign": {"agree": 5, "disagree": 0}, "on_each_pair's_order": {"agree": 10, "disagree": 0}}, "r²SCAN+rVV10 against r²SCAN": {"on_each_member's_sign": {"agree": 5, "disagree": 0}, "on_each_pair's_order": {"agree": 10, "disagree": 0}, "mean_difference": -0.192, "mean_absolute_difference_as_percent_of_the_mean_size": 1.0, "mean_absolute_difference_in_changes_between_members_as_percent_of_their_mean_size": 0.0}, "PBEsol against r²SCAN": {"on_each_member's_sign": {"agree": 5, "disagree": 0}, "on_each_pair's_order": {"agree": 10, "disagree": 0}, "mean_difference": -0.98, "mean_absolute_difference_as_percent_of_the_mean_size": 4.9, "mean_absolute_difference_in_changes_between_members_as_percent_of_their_mean_size": 1.3}, "RPBE against r²SCAN": {"on_each_member's_sign": {"agree": 5, "disagree": 0}, "on_each_pair's_order": {"agree": 10, "disagree": 0}, "mean_difference": 0.548, "mean_absolute_difference_as_percent_of_the_mean_size": 2.7, "mean_absolute_difference_in_changes_between_members_as_percent_of_their_mean_size": 0.3}}}]}